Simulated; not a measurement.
{"material": "Fm-3m HfO₂(111) on Fm-3m K₂O(111)", "family": "junctions of semiconductors and insulators", "design": {"substrate": "K2O", "film": "HfO2 Fm-3m", "fit": 1}, "method": "One abrupt interface between two stoichiometric slabs in vacuum, at 0 K, with the film strained to the substrate. Indices are on the axes of each space group's standard setting. Each crystal was relaxed beforehand in r²SCAN+rVV10 in VASP. The learned potential PET-MAD ranked its faces and endings, and with D3 chose the arrangement, and but for magnetic metals and some other magnets set the film's thinning and inner displacements and each slab's far face, which DFT holds as they are. r²SCAN+rVV10 in our DFT code (PAW, 480 eV, dipole correction) relaxed up to 6 Å on each side of the interface, and the same atoms of each slab alone, for up to three pairs of endings. The values are those of the pair with the highest work of separation less the cost of its two cuts, which is the potential's less what the bare slabs gain in DFT. Band edges are those of the unstrained bulk crystals in HSE06, plus any spin–orbit shift from r²SCAN in VASP, lined up by the atoms' potentials in each slab's middle, and followed to the interface along any field there.", "check_against_measurements": {"summary": "The valence offsets were compared with published measurements on 103 pairs, whatever face was measured, and the conduction offsets on 40, many of them derived from measured gaps. They were 0.91 and 0.93 eV off (root mean square). Half of the valence offsets were within 0.38 eV, but 19 missed by over 1 eV, and the worst by 3.9 eV. Sorted afterwards, those with a face that is said to be made neutral by a partly filled plane, or with a warning of a field, did no better than predicting no change, and those with a gap of over 6 eV were about 1.2 eV off. The work and the dipole are unchecked. About a fifth of the library was added after this comparison: most of its magnets, ordered alloys and semimetals, every crystal of over 24 atoms, and those with Pr, Nd or a noble gas.", "properties": {"valence offset": {"bar": "missed, with a mean error in a change of 0.92 eV, against a bar of 0.35 and 1.76 for predicting no change", "least_change_taken_as_resolved": "0.95 eV"}, "conduction offset": {"bar": "missed, with a mean error in a change of 0.70 eV, against a bar of 0.35 and 1.42 for predicting no change", "least_change_taken_as_resolved": "0.95 eV"}}}, "known_limit": "Our DFT code often warns that a k-mesh, which is shifted off Γ, lacks the crystal's symmetry. For 107 bulk crystals with that warning, the HSE06 gaps were within 0.1 eV of VASP's. Its effect on the slabs is untested.", "warnings": ["Nothing tests how far the two crystals would react in time, or whether this interface could be grown. Other faces, endings or oxygen contents can give very different values."], "caution": "Some of these results are doubtful; see the notes after them.", "substrate": {"formula": "K2O", "space_group": "Fm-3m", "lattice_lengths_A": [6.331, 6.331, 6.331], "face": "(111)", "cells_in_the_ending": 1, "outer_planes_before_relaxing": "K, O at 0.9 Å, K at 1.8 Å", "on_the_relaxed_bare_face": "each element's outermost atom lies at a depth of 0.0 Å for K and 1.0 Å for O", "hse06_gap_eV": 3.22, "r2scan_rvv10_gap_without_spin_orbit_coupling_eV": 2.21, "spin_orbit_coupling_included": false, "bare_ionisation_energy_eV": 2.76, "bare_electron_affinity_eV": -0.46}, "film": {"formula": "HfO2", "space_group": "Fm-3m", "lattice_lengths_A": [5.038, 5.038, 5.038], "face": "(111)", "cells_in_the_ending": 1, "outer_planes_before_relaxing": "O, Hf at 0.7 Å, O at 1.5 Å, O at 2.9 Å", "on_the_relaxed_bare_face": "each element's outermost atom lies at a depth of 0.0 Å for O and 0.9 Å for Hf", "note": "The lattice lengths are the unstrained crystal's, and the bare levels the strained film's.", "hse06_gap_eV": 5.43, "r2scan_rvv10_gap_without_spin_orbit_coupling_eV": 4.29, "spin_orbit_coupling_included": true, "bare_ionisation_energy_eV": 8.14, "bare_electron_affinity_eV": 2.71}, "fit": "7 cells of HfO₂(111) on 4 of K₂O(111), with [3-1-2] along [10-1], in 69.4 Å² and 207 atoms; the film is strained by −5.0% and −5.0% in the plane and +6.7% along its normal", "values": {"valence_offset_eV": -4.33, "conduction_offset_eV": -2.11, "work_of_separation_J_per_m2": 0.26, "shortest_distance_across_A": 2.9, "interface_dipole_eV": 1.05, "alignment": "staggered (type II), with the lower conduction edge in HfO₂ and the higher valence edge in K₂O"}, "standard_errors": {"valence_offset_eV": 0.2, "conduction_offset_eV": 0.2, "interface_dipole_eV": 0.2}, "definitions": {"valence_offset_eV": "The film's valence edge less the substrate's.", "conduction_offset_eV": "The film's conduction edge less the substrate's.", "work_of_separation_J_per_m2": "The energy to part the interface into two relaxed slabs, with the film still strained.", "shortest_distance_across_A": "The shortest distance between an atom of the substrate and one of the film.", "interface_dipole_eV": "How far joining raises the film's levels against the substrate's, from where a common vacuum level puts them.", "standard_errors": "Rough allowances for tied endings, a field in a slab, charge in r²SCAN's bands or a semimetal's gap on the k-mesh. They aren't statistical, and leave out the method's own error."}, "search": ["the learned potential PET-MAD, with D3's dispersion, relaxed 32 placings, and has a work of separation of 0.77 J/m² for this one", "K₂O ends, before relaxing and in one cell of its face, in K, O at 0.9 Å, K at 1.8 Å", "HfO₂ ends, before relaxing and in one cell of its face, in O, Hf at 0.7 Å, O at 1.5 Å, O at 2.9 Å"], "other_endings": [], "bonding": "shortest distance across 2.90 Å (O–K, the film's atom first); contacts within 1.17 times their covalent radii and 0.7 Å of both atoms' shortest: O–K 4.3 per nm² at 2.90–2.96 Å, Hf–K 1.4 per nm² at 3.71 Å", "structure": {"cell_A": [[8.954, 0.0, 0.0], [-4.477, 7.754, 0.0], [0.0, 0.0, 53.76]], "symbols": "K O K K O K K O K K O K K O K K O K K O K K O K K O K K O K K O K K O K K O K K O K K O K K O K K O K K O K K O K K O K O Hf O O Hf O O Hf O O Hf O O Hf O O Hf O O Hf O O Hf O O Hf O O Hf O O Hf O O Hf O O Hf O O Hf O O Hf O O Hf O O Hf O O Hf O O Hf O O Hf O O Hf O O Hf O O Hf O O Hf O O Hf O O Hf O O Hf O O Hf O O Hf O O Hf O O Hf O O Hf O O Hf O O Hf O O Hf O O Hf O O Hf O O Hf O O Hf O O Hf O O Hf O O Hf O O Hf O O Hf O O Hf O O Hf O O Hf O O Hf O O Hf O", "substrate_atoms": 60, "positions_from_the_learned_potential_A": [[2.24, 1.28, 6.98], [0.0, 2.58, 8.02], [-4.47, 7.75, 8.93], [-0.0, 2.58, 10.76], [-4.47, 7.75, 11.67], [2.24, 1.29, 12.57], [-0.0, 0.0, 14.39], [2.24, 1.29, 15.31], [0.0, 2.58, 16.22], [2.24, 1.29, 18.05], [0.0, 2.58, 18.89], [0.0, 0.0, 19.87], [0.01, 2.58, 21.74], [4.46, 7.75, 22.5], [2.24, 1.29, 23.78], [0.0, 5.16, 6.98], [-2.24, 6.46, 8.02], [-2.24, 3.87, 8.93], [-2.24, 6.46, 10.76], [-2.24, 3.87, 11.67], [-0.0, 5.17, 12.57], [-2.24, 3.88, 14.39], [0.0, 5.17, 15.31], [-2.24, 6.46, 16.22], [0.0, 5.17, 18.05], [-2.24, 6.46, 18.89], [-2.24, 3.88, 19.86], [-2.24, 6.45, 21.76], [6.72, 3.86, 22.48], [0.05, 5.15, 23.75], [6.72, 1.28, 6.98], [4.48, 2.58, 8.02], [0.0, 7.75, 8.93], [4.47, 2.58, 10.76], [0.0, 7.75, 11.67], [6.72, 1.29, 12.57], [4.48, 0.0, 14.39], [6.72, 1.29, 15.31], [4.48, 2.58, 16.22], [6.72, 1.29, 18.05], [4.48, 2.58, 18.89], [-0.0, 7.75, 19.87], [4.48, 2.57, 21.75], [0.0, 7.72, 22.5], [6.71, 1.26, 23.73], [4.48, 5.16, 6.98], [2.24, 6.46, 8.02], [2.24, 3.87, 8.93], [2.24, 6.46, 10.76], [2.24, 3.87, 11.67], [4.48, 5.17, 12.57], [2.24, 3.88, 14.39], [4.48, 5.17, 15.31], [2.24, 6.46, 16.22], [4.48, 5.17, 18.05], [2.24, 6.46, 18.89], [2.25, 3.87, 19.87], [2.24, 6.45, 21.73], [2.25, 3.87, 22.5], [4.48, 5.17, 23.76], [-1.61, 7.08, 46.78], [2.23, 1.17, 45.89], [-3.53, 7.45, 45.08], [2.23, 1.17, 43.63], [-3.52, 7.45, 42.81], [-1.6, 7.08, 42.0], [-3.53, 7.45, 40.51], [-1.61, 7.08, 39.69], [2.23, 1.17, 38.88], [-1.61, 7.08, 37.4], [2.23, 1.17, 36.59], [-3.53, 7.45, 35.78], [2.23, 1.17, 34.3], [-3.53, 7.45, 33.49], [-1.61, 7.08, 32.67], [-3.52, 7.45, 31.17], [-1.6, 7.08, 30.41], [2.23, 1.17, 29.54], [-1.6, 7.07, 28.08], [2.23, 1.17, 27.37], [-3.5, 7.45, 26.36], [4.15, 5.97, 46.78], [7.99, 0.06, 45.89], [2.23, 6.34, 45.08], [7.99, 0.07, 43.63], [2.23, 6.34, 42.81], [4.15, 5.97, 42.0], [2.23, 6.34, 40.51], [4.15, 5.97, 39.69], [7.99, 0.06, 38.88], [4.15, 5.97, 37.4], [7.99, 0.06, 36.59], [2.23, 6.34, 35.78], [7.99, 0.06, 34.3], [2.23, 6.34, 33.49], [4.15, 5.97, 32.67], [2.23, 6.34, 31.18], [4.15, 5.97, 30.41], [7.99, 0.06, 29.54], [4.15, 5.97, 28.06], [7.99, 0.06, 27.32], [2.23, 6.34, 26.32], [6.71, 3.76, 46.78], [-2.89, 5.6, 45.89], [4.79, 4.13, 45.08], [-2.88, 5.6, 43.63], [4.79, 4.12, 42.81], [6.71, 3.76, 42.0], [4.79, 4.13, 40.51], [6.71, 3.76, 39.69], [-2.89, 5.6, 38.88], [6.71, 3.76, 37.4], [-2.89, 5.6, 36.59], [4.79, 4.13, 35.78], [-2.89, 5.6, 34.3], [4.79, 4.13, 33.49], [6.71, 3.76, 32.67], [4.79, 4.12, 31.17], [6.71, 3.76, 30.41], [-2.89, 5.6, 29.53], [6.71, 3.76, 28.07], [-2.88, 5.61, 27.33], [4.79, 4.13, 26.34], [0.95, 4.87, 46.78], [0.31, 6.71, 45.89], [-0.97, 5.23, 45.08], [0.31, 6.71, 43.63], [-0.97, 5.23, 42.81], [0.95, 4.87, 42.0], [-0.97, 5.23, 40.51], [0.95, 4.86, 39.69], [0.31, 6.71, 38.88], [0.95, 4.86, 37.4], [0.31, 6.71, 36.59], [-0.97, 5.23, 35.78], [0.31, 6.71, 34.3], [-0.97, 5.23, 33.49], [0.95, 4.86, 32.67], [-0.97, 5.23, 31.17], [0.95, 4.86, 30.41], [0.32, 6.71, 29.54], [0.96, 4.87, 28.06], [0.32, 6.72, 27.32], [-0.95, 5.24, 26.35], [3.51, 2.65, 46.78], [2.87, 4.49, 45.89], [1.59, 3.02, 45.08], [2.87, 4.5, 43.63], [1.59, 3.02, 42.81], [3.51, 2.65, 42.0], [1.59, 3.02, 40.51], [3.51, 2.65, 39.69], [2.87, 4.5, 38.88], [3.51, 2.65, 37.4], [2.87, 4.49, 36.59], [1.59, 3.02, 35.78], [2.87, 4.49, 34.3], [1.59, 3.02, 33.49], [3.51, 2.65, 32.67], [1.59, 3.02, 31.17], [3.51, 2.65, 30.41], [2.87, 4.5, 29.54], [3.52, 2.66, 28.08], [2.86, 4.49, 27.32], [1.59, 3.0, 26.36], [6.07, 0.44, 46.78], [5.43, 2.28, 45.89], [4.15, 0.8, 45.08], [5.43, 2.28, 43.63], [4.15, 0.8, 42.81], [6.07, 0.43, 42.0], [4.15, 0.8, 40.51], [6.07, 0.43, 39.69], [5.43, 2.28, 38.88], [6.07, 0.43, 37.4], [5.43, 2.28, 36.59], [4.15, 0.8, 35.78], [5.43, 2.28, 34.3], [4.15, 0.8, 33.49], [6.07, 0.43, 32.67], [4.15, 0.8, 31.17], [6.07, 0.43, 30.41], [5.43, 2.28, 29.53], [6.08, 0.44, 28.06], [5.42, 2.28, 27.33], [4.14, 0.82, 26.37], [0.31, 1.54, 46.78], [-0.33, 3.38, 45.89], [7.35, 1.91, 45.08], [-0.33, 3.39, 43.63], [7.35, 1.91, 42.81], [0.31, 1.54, 42.0], [7.35, 1.91, 40.51], [0.31, 1.54, 39.69], [-0.33, 3.39, 38.88], [0.31, 1.54, 37.4], [-0.33, 3.39, 36.59], [7.35, 1.91, 35.78], [-0.33, 3.39, 34.3], [7.35, 1.91, 33.49], [0.31, 1.54, 32.67], [7.35, 1.91, 31.17], [0.31, 1.54, 30.41], [-0.32, 3.39, 29.53], [0.3, 1.54, 28.08], [-0.32, 3.39, 27.33], [7.35, 1.91, 26.35]], "relaxed_positions_A": [[2.24, 1.28, 6.98], [0.0, 2.58, 8.02], [-4.47, 7.75, 8.93], [-0.0, 2.58, 10.76], [-4.47, 7.75, 11.67], [2.24, 1.29, 12.57], [0.0, 0.0, 14.39], [2.24, 1.29, 15.31], [0.0, 2.58, 16.22], [2.24, 1.29, 18.05], [0.0, 2.59, 18.95], [-0.0, 0.0, 19.88], [0.01, 2.59, 21.71], [4.47, 7.77, 22.57], [2.24, 1.29, 23.64], [0.0, 5.16, 6.98], [-2.24, 6.46, 8.02], [-2.24, 3.87, 8.93], [-2.24, 6.46, 10.76], [-2.24, 3.87, 11.67], [0.0, 5.17, 12.57], [-2.24, 3.88, 14.39], [0.0, 5.17, 15.31], [-2.24, 6.46, 16.22], [0.0, 5.17, 18.05], [-2.24, 6.46, 18.94], [-2.24, 3.88, 19.87], [-2.25, 6.46, 21.72], [6.72, 3.88, 22.56], [-0.01, 5.16, 23.6], [6.72, 1.28, 6.98], [4.48, 2.58, 8.02], [0.0, 7.75, 8.93], [4.47, 2.58, 10.76], [0.0, 7.75, 11.67], [6.72, 1.29, 12.57], [4.48, 0.0, 14.39], [6.72, 1.29, 15.31], [4.48, 2.58, 16.22], [6.72, 1.29, 18.05], [4.48, 2.58, 18.95], [-0.0, 7.75, 19.87], [4.48, 2.57, 21.72], [-0.01, 7.74, 22.56], [6.72, 1.29, 23.6], [4.48, 5.16, 6.98], [2.24, 6.46, 8.02], [2.24, 3.87, 8.93], [2.24, 6.46, 10.76], [2.24, 3.87, 11.67], [4.48, 5.17, 12.57], [2.24, 3.88, 14.39], [4.48, 5.17, 15.31], [2.24, 6.46, 16.22], [4.48, 5.17, 18.05], [2.24, 6.46, 18.95], [2.24, 3.88, 19.88], [2.24, 6.46, 21.72], [2.26, 3.87, 22.57], [4.48, 5.16, 23.61], [-1.61, 7.08, 46.79], [2.23, 1.17, 45.9], [-3.52, 7.45, 45.09], [2.24, 1.17, 43.64], [-3.52, 7.45, 42.83], [-1.6, 7.08, 42.01], [-3.52, 7.45, 40.52], [-1.6, 7.08, 39.71], [2.23, 1.17, 38.89], [-1.6, 7.08, 37.42], [2.23, 1.17, 36.6], [-3.52, 7.45, 35.79], [2.23, 1.17, 34.31], [-3.52, 7.45, 33.5], [-1.6, 7.08, 32.69], [-3.52, 7.45, 31.19], [-1.6, 7.08, 30.38], [2.23, 1.17, 29.54], [-1.59, 7.07, 28.11], [2.23, 1.17, 27.34], [-3.5, 7.45, 26.4], [4.15, 5.98, 46.79], [7.99, 0.06, 45.9], [2.23, 6.34, 45.09], [7.99, 0.07, 43.64], [2.23, 6.34, 42.83], [4.15, 5.97, 42.01], [2.23, 6.34, 40.52], [4.15, 5.97, 39.71], [7.99, 0.06, 38.89], [4.15, 5.97, 37.42], [7.99, 0.06, 36.6], [2.23, 6.34, 35.79], [7.99, 0.06, 34.31], [2.23, 6.34, 33.5], [4.15, 5.97, 32.69], [2.23, 6.34, 31.2], [4.15, 5.97, 30.38], [7.99, 0.05, 29.55], [4.15, 5.97, 28.08], [7.99, 0.06, 27.27], [2.23, 6.34, 26.36], [6.71, 3.76, 46.79], [-2.88, 5.6, 45.9], [4.79, 4.13, 45.09], [-2.88, 5.61, 43.64], [4.79, 4.13, 42.83], [6.71, 3.76, 42.01], [4.79, 4.13, 40.52], [6.71, 3.76, 39.71], [-2.88, 5.6, 38.89], [6.71, 3.76, 37.42], [-2.88, 5.6, 36.6], [4.79, 4.13, 35.79], [-2.88, 5.6, 34.31], [4.79, 4.13, 33.5], [6.71, 3.76, 32.69], [4.79, 4.12, 31.19], [6.71, 3.76, 30.38], [-2.89, 5.6, 29.54], [6.71, 3.76, 28.09], [-2.88, 5.6, 27.29], [4.79, 4.13, 26.37], [0.95, 4.87, 46.79], [0.31, 6.71, 45.9], [-0.97, 5.24, 45.09], [0.32, 6.71, 43.64], [-0.96, 5.23, 42.83], [0.96, 4.87, 42.01], [-0.96, 5.23, 40.52], [0.95, 4.86, 39.71], [0.31, 6.71, 38.89], [0.95, 4.86, 37.42], [0.31, 6.71, 36.6], [-0.96, 5.23, 35.79], [0.31, 6.71, 34.31], [-0.96, 5.23, 33.5], [0.95, 4.87, 32.69], [-0.97, 5.24, 31.19], [0.96, 4.87, 30.38], [0.33, 6.71, 29.55], [0.95, 4.87, 28.08], [0.32, 6.72, 27.28], [-0.95, 5.24, 26.37], [3.51, 2.65, 46.79], [2.87, 4.49, 45.9], [1.59, 3.02, 45.09], [2.87, 4.5, 43.64], [1.59, 3.02, 42.83], [3.51, 2.65, 42.01], [1.59, 3.02, 40.52], [3.51, 2.65, 39.71], [2.87, 4.5, 38.89], [3.51, 2.65, 37.42], [2.87, 4.5, 36.6], [1.59, 3.02, 35.79], [2.87, 4.5, 34.31], [1.59, 3.02, 33.5], [3.51, 2.65, 32.69], [1.59, 3.01, 31.19], [3.51, 2.66, 30.38], [2.87, 4.51, 29.55], [3.52, 2.67, 28.11], [2.86, 4.49, 27.27], [1.59, 2.99, 26.4], [6.07, 0.44, 46.79], [5.43, 2.28, 45.9], [4.15, 0.8, 45.09], [5.43, 2.28, 43.64], [4.15, 0.8, 42.83], [6.07, 0.44, 42.01], [4.15, 0.8, 40.52], [6.07, 0.43, 39.71], [5.43, 2.28, 38.89], [6.07, 0.43, 37.42], [5.43, 2.28, 36.6], [4.15, 0.8, 35.79], [5.43, 2.28, 34.31], [4.15, 0.8, 33.5], [6.07, 0.43, 32.69], [4.15, 0.81, 31.19], [6.07, 0.43, 30.38], [5.43, 2.28, 29.54], [6.08, 0.44, 28.08], [5.43, 2.28, 27.3], [4.13, 0.82, 26.41], [0.31, 1.54, 46.79], [-0.33, 3.39, 45.9], [7.35, 1.91, 45.09], [-0.32, 3.39, 43.64], [7.35, 1.91, 42.83], [0.32, 1.54, 42.01], [7.35, 1.91, 40.52], [0.31, 1.54, 39.71], [-0.33, 3.39, 38.89], [0.31, 1.54, 37.42], [-0.33, 3.39, 36.6], [7.35, 1.91, 35.79], [-0.33, 3.39, 34.31], [7.35, 1.91, 33.5], [0.31, 1.54, 32.69], [7.35, 1.91, 31.19], [0.31, 1.54, 30.38], [-0.32, 3.39, 29.55], [0.29, 1.54, 28.1], [-0.33, 3.38, 27.29], [7.34, 1.91, 26.37]], "largest_force_eV_per_A": 0.03}, "notes_on_the_results": {"warnings": ["Alone, the slab of K₂O has states deep in its gap, as a face that isn't fully reconstructed does. Its bare levels, the dipole and the work may therefore be far from a real surface's, and so may the line-up where the crystals hardly bond.", "In the slab of HfO₂, the elements' potentials have shifted from the bulk's by amounts that differ by 0.41 eV, and their mean places its edges.", "In r²SCAN's narrower gaps the two crystals' bands overlap, so charge that passes between them may make the offsets too small."]}, "run_times": ["structure search with the learned potential PET-MAD and D3 (207 atoms): 539 s on 16 vCPUs (AMD EPYC).", "r²SCAN+rVV10 potentials and edges of a bulk crystal in our DFT code, 2 runs (3 atoms): 7 to 8 s each on 16 vCPUs (AMD EPYC, Intel Xeon).", "HSE06 band edges of a bulk crystal in our DFT code, 2 runs (3 atoms): 5 to 8 s each on 16 vCPUs (AMD EPYC, Intel Xeon).", "r²SCAN+rVV10 relaxation of a slab in our DFT code, 3 runs (60 to 207 atoms): 39 to 2,439 s each on 16 vCPUs (AMD EPYC, Intel Xeon).", "r²SCAN+rVV10 single point of a slab in our DFT code (207 atoms): 482 s on 60 vCPUs (AMD EPYC).", "r²SCAN+rVV10 single point of a slab in our DFT code, 2 runs (60 to 147 atoms): 43 to 685 s each on 16 vCPUs (Intel Xeon)."]}